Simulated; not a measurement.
{"material": "P-3m1 SbTe(0001) on I-42d SiO₂(110)", "family": "junctions of semiconductors and insulators", "design": {"substrate": "SiO2 I-42d", "film": "SbTe", "fit": 1}, "method": "Our DFT code. r²SCAN+rVV10 with PAW at 480 eV and a dipole correction, on two stoichiometric slabs that meet at one interface, in vacuum. A metal's slab is about 12 Å thick, and another's about 18 to 22 Å, or less in the densest crystals. The learned potential PET-MAD, with D3, thins the strained film, relaxes each slab's far face, and searches the placings of a few stored endings. It moves a magnetic metal, and some other magnets, only as a whole, and those thin as a usual metal does. For up to three pairs of endings, DFT then relaxes up to 6 Å on each side of the interface, with the rest of the film rigid, and the same atoms of each slab alone. The values are those of the pair with the highest work of separation less the cost of its two cuts, which is the potential's less what the bare slabs gain in DFT. Band edges are the unstrained bulk crystals' in HSE06, plus spin–orbit shifts from r²SCAN in VASP where an element is as heavy as Cu (in a magnet, only with Se, Br, Te or I). They are lined up by the atoms' potentials in each slab's middle, and followed to the interface along any field there. Where a metal's carriers enter r²SCAN's own bands, they are read just behind the relaxed atoms. The crystals were relaxed once beforehand in VASP's r²SCAN+rVV10, and PET-MAD ranked their faces.", "check_against_measurements": {"summary": "The valence offsets were compared with published measurements on 103 pairs, whatever face was measured, and the conduction offsets on 40, many of them derived from measured gaps. They were 0.91 and 0.93 eV off (root mean square). Half of the valence offsets were within 0.38 eV, but 19 missed by over 1 eV, and the worst by 3.9 eV. Sorted afterwards, those with a face that is said to be made neutral by a partly filled plane, or with a warning of a field, did no better than predicting no change, and those with a gap of over 6 eV were about 1.2 eV off. The work and the dipole are unchecked. About a fifth of the library was added after this comparison: most of its magnets, ordered alloys and semimetals, every crystal of over 24 atoms, and those with Pr, Nd or a noble gas.", "properties": {"valence offset": {"bar": "missed, with a mean error in a change of 0.92 eV, against a bar of 0.35 and 1.76 for predicting no change", "least_change_taken_as_resolved": "0.95 eV"}, "conduction offset": {"bar": "missed, with a mean error in a change of 0.70 eV, against a bar of 0.35 and 1.42 for predicting no change", "least_change_taken_as_resolved": "0.95 eV"}}}, "known_limit": "Our DFT code often warns that a k-mesh, which is shifted off Γ, lacks the crystal's symmetry. For 107 bulk crystals with that warning, the HSE06 gaps were within 0.1 eV of VASP's. Its effect on the slabs is untested.", "no_result": "The band edges of bulk SbTe couldn't be calculated, so no DFT was run on the interface. The electrons did not reach self-consistency.", "run_times": ["r²SCAN+rVV10 potentials and edges of a bulk crystal in our DFT code, 2 runs (6 to 12 atoms): 6 s each on 16 vCPUs (AMD EPYC).", "HSE06 band edges of a bulk crystal in our DFT code, 2 runs (6 to 12 atoms): 8 to 38 s each on 16 vCPUs (AMD EPYC).", "a step, with no result: 763 s on 16 vCPUs (AMD EPYC).", "structure search with the learned potential PET-MAD and D3 (159 atoms): 314 s on 16 vCPUs (AMD EPYC)."]}